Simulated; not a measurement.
{"formula": "Cs3GdP2S8", "space_group": "P2_1", "property": "orbital make-up of the electronic states", "method": {"name": "r²SCAN+rVV10, with Löwdin's projections of the states", "program": "our DFT code", "known_error": "In our tests on 61 crystals, our DFT code and VASP agreed within 0.05 eV on a centre and 1 point on a share nine times in ten, but another choice of orbitals often changes a share by 10 to 60% of itself, and typically moves a centre by 0.1 eV, or by 0.3 for an early metal's d and 0.7 for a metal's p."}, "notes": ["Our DFT code projects the states on free atoms' orbitals, made orthogonal by Löwdin's method, and our own script averages over energy, so counts and shares are approximate.", "A shell's centre is the mean energy of the middle 80% of its filled states, over all its element's atoms, and its marks are the means around their 10% and 90% points. Its count includes its share of the bonds, so a formally empty shell has one too.", "r²SCAN puts Gd's filled 4f states about 3 eV too high, and its empty ones too low.", "Energies are from the valence-band top, and states are counted down to −12 eV, or −17 for Cs 5p, Gd 5d, P 3p and S 3p. A shell may have gaps between its marks, so its centre is a mean and needn't be a level. Weight in a distant band can pull a mark far out, and the centre too.", "The shares of the highest filled and the lowest empty state are means over any states that are degenerate with them. Those within 0.3 eV can differ, since a flatter band nearby can outweigh that state.", "The rest of the states lies in shells that aren't named, such as most elements' outer s, or in no orbital, as between the atoms. Most metals' empty p shells aren't projected on, so their neighbours' counts and shares take in part of that weight.", "The empty d shell of Cs isn't projected on, so the other atoms' shares take in part of that weight.", "The d shell of Gd is wide enough to take in part of the neighbours' states, so its weight in the filled states can be too high.", "These states are calculated without spin–orbit coupling, which would split Cs 5p and Gd 4f.", "The remaining notes are on the crystal's structure and ground state.", "The gap in r²SCAN+rVV10 is typically 20 to 30% too narrow, by our tests.", "r²SCAN+rVV10 can choose the wrong magnetic order, or give one to a crystal that really has none."], "caution": "The crystal's structure or ground state is in some doubt; see the notes after the results.", "structure": {"cell": {"a": 9.815, "b": 6.88, "c": 11.68, "beta": 90.17}, "sites": [["Cs", "2a", 0.0984, 0.0001, 0.3417], ["Cs", "2a", 0.1262, 0.5, 0.0799], ["Cs", "2a", 0.3477, 0.504, 0.5535], ["Gd", "2a", 0.3949, 0.9828, 0.8518], ["P", "2a", 0.1433, 0.0037, 0.6882], ["P", "2a", 0.4091, 0.0239, 0.1539], ["S", "2a", 0.0411, 0.5057, 0.387], ["S", "2a", 0.1671, 0.7587, 0.7887], ["S", "2a", 0.173, 0.2397, 0.7936], ["S", "2a", 0.2375, 0.003, 0.055], ["S", "2a", 0.3107, 0.0023, 0.5848], ["S", "2a", 0.4008, 0.26, 0.2605], ["S", "2a", 0.4354, 0.5834, 0.9581], ["S", "2a", 0.4325, 0.777, 0.2487]], "relaxed_in": "r²SCAN+rVV10", "starting_structure": "a guess, made by putting other elements into another crystal's structure, and relaxing or resizing it with learned potentials"}, "values": {"filled_shells": {"Cs 5p": {"electrons_per_atom": 6.0, "centre_eV": -7.62, "lower_mark_eV": -8.0, "upper_mark_eV": -7.1}, "Gd 5d": {"electrons_per_atom": 1.8, "centre_eV": null, "lower_mark_eV": null, "upper_mark_eV": -1.0}, "Gd 4f": {"electrons_per_atom": 7.1, "centre_eV": -4.56, "lower_mark_eV": -4.7, "upper_mark_eV": -4.5}, "P 3p": {"electrons_per_atom": 2.8, "centre_eV": null, "lower_mark_eV": null, "upper_mark_eV": -4.4}, "S 3p": {"electrons_per_atom": 4.7, "centre_eV": -2.18, "lower_mark_eV": -5.7, "upper_mark_eV": -0.6}}, "shares_within_0.3_eV_of_the_valence_band_top_percent": {"S 3p": 97, "the rest": 2}, "shares_within_0.3_eV_of_the_conduction_band_bottom_percent": {"Gd 4f": 91, "S 3p": 3, "Gd 5d": 2, "P 3p": 1, "the rest": 4}, "shares_of_the_highest_filled_state_percent": {"S 3p": 98, "the rest": 2}, "shares_of_the_lowest_empty_state_percent": {"Gd 4f": 49, "S 3p": 20, "Gd 5d": 7, "P 3p": 1, "the rest": 22}, "other_spins_edge_below_the_valence_band_top_eV": 0.03, "other_spins_edge_above_the_conduction_band_bottom_eV": 0.21, "top_and_bottom_have_opposite_spins": true}, "ground_state": {"method": "r²SCAN+rVV10", "program": "our DFT code", "energy_above_hull_meV_per_atom": 0, "magnetic_order": "ferromagnetic", "kind_of_order_is_decided_in_this_method": false}, "notes_on_the_results": {"notes": ["Part of Gd 5d lies far down, among the s bands, which pull its lower mark down to −12.4 eV, and can pull its centre too, which comes out at −3.57 eV, so neither is given as a value.", "Part of P 3p lies far down, among the s bands, which pull its lower mark down to −12.8 eV, and can pull its centre too, which comes out at −7.68 eV, so neither is given as a value.", "The highest energy at which Cs 5p holds most of the states is −6.94 eV, and the next band begins 1.45 eV above that.", "The remaining notes are on the crystal's structure and ground state.", "The magnetic order is undecided, since the lowest states are too close to rank with confidence.", "The gap depends on the order: in r²SCAN+rVV10 and on the same k-points, another state, with opposed spins and no net moment, has a gap that is 0.08 eV wider."]}, "run_times": {"this_property": ["Our DFT code, r²SCAN+rVV10 single point with density of states (28 atoms, 36 k-points, 240-point k-mesh for the density of states, spin-polarised): 15 min on 16 vCPUs (Intel Xeon)."]}}